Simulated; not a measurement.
{"formula": "RbCmS2", "space_group": "P6_3/mmc", "property": "altermagnetism and spin splitting", "method": {"name": "r²SCAN+rVV10", "program": "dft", "known_error": "Its classing of a given order agreed with a second analysis for all 137 antiferromagnets in our tests, so it is as sure as the calculated order and structure."}, "notes": ["These values belong to the calculated collinear order, which may well not be the real one, and another order would have others.", "The values leave out spin–orbit coupling.", "The remaining notes are on the crystal's structure and ground state.", "Nearly all the compounds of Cm from which the hull is built are copies of like elements' compounds, so a missing competing phase is likelier than usual.", "The gap in r²SCAN+rVV10 is typically 20 to 30% too narrow, by our tests.", "With spin–orbit coupling a gap in r²SCAN+rVV10 is usually too narrow, so it needn't be nearer the real one than the gap without.", "r²SCAN+rVV10 can choose the wrong magnetic order, or give one to a crystal that really has none."], "structure": {"cell": {"a": 4.126, "c": 15.268}, "sites": [["Rb", "2c", "1/3", "2/3", 0.25], ["Cm", "2a", 0, 0, 0], ["S", "4f", "1/3", "2/3", 0.5986]], "relaxed_in": "r²SCAN+rVV10", "starting_structure": "a guess, made by putting other elements into another crystal's structure, with its cell estimated from like compounds, by learned potentials and a fit to DFT's volumes"}, "values": {"is_altermagnet": false, "largest_spin_moment_within_a_sphere_μB": 6.7, "best_other_order_less_best_altermagnet_meV_per_magnetic_atom": -10}, "ground_state": {"method": "r²SCAN+rVV10", "program": "dft", "energy_above_hull_meV_per_atom": 0, "magnetic_order": "antiferromagnetic"}, "notes_on_the_results": {"notes": ["In the calculated order, spins are opposed in 2/3 of the Cm–Cm pairs at 4.13 Å. The real crystal's pattern can be another.", "It isn't an altermagnet, since a translation takes one spin's atoms to the other's, which makes the two spins' bands the same at every k-point. Of the orders that were searched, the best altermagnet lies 10 meV per Cm higher. That compares the best order of each sort on the structure and k-points of the search's rougher runs, and so leaves out what each gains by relaxing."]}}